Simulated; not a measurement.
{"property": "binding of a point defect to a dislocation", "host": "Mo", "host_structure": "bcc", "dislocation": "1/2⟨111⟩ screw dislocation", "burgers_vector": "1/2⟨111⟩, 2.71 Å long", "line": "⟨111⟩", "defect": "Ag in place of Mo", "series": ["Substitutes for Mo, and its vacancy, at the 1/2⟨111⟩ screw dislocation in Mo, by defect", "Ag in place of Mo at the dislocations of Mo, by dislocation", "Substitutional Ag at the 1/2⟨111⟩ screw dislocation in bcc elements, by host"], "definition": "The defect's energy in the perfect crystal less that at its best place found at the core, each over the same cell without it, so that a positive value means attraction. The defect is defined by the atoms added and removed, and may take any shape.", "cell": "A periodic cell of 693 atoms, 8.1 Å long along the line, has two straight dislocations of opposite sign. Each lies 24 Å from the nearest other, and the cell was strained to cancel its mean normal stresses across the line, which leaves shear stresses of up to 0.2 GPa. One dislocation takes the defect.", "method": "Plane-wave PAW DFT in our DFT code, at 0 K, with no vibrations or spin–orbit coupling. Every run has a cutoff of 330 eV (the middle of its fade, and below the program's default for many elements) and Gaussian smearing of 0.25 eV. PBEsol relaxed the structures, at its own lattice. The values in r²SCAN and RPBE are single points on those, scaled to each one's own volume. Each supercell's energy follows our DFT code's search for lower electronic states, magnetic ones included. The reference is a perfect supercell of 216 atoms with the same length along the line. Forces are under 0.02 eV/Å, with the atoms over 11 Å across the line from the defect held, on a 1×1×2 k-mesh that is shifted by a quarter step. Half-shifted meshes of 2×2×6 and 3×3×8 in the two cells, run from the same moments with no new search, change PBEsol's binding by +0.06 eV, which is added to each method's value. They also decide between places within 0.08 eV.", "search": "At the core the learned potential PET-MAD made 23 relaxations, from unlike sites and from random leaps. DFT relaxed 4 structures: the lowest of those and some sites picked for their strain or bonding. The perfect crystal was searched likewise, with 1 in DFT.", "known_errors": "This kind of calculation narrowly missed its check against measurements. r²SCAN gave 9 of 13 bindings within a factor of 1.5 (median error 18%), while H in Al, N in Fe, O in Ta and Ag in Al were 36 to 70% too weak. Differences between like cases had 13 of 16 signs right, but a median error of 53%, where 50% was allowed. That covers only the hosts Al, Fe, Ni, Cu, Ag, Ta and W. In a test with embedded-atom potentials, this cell bound a vacancy 0% more strongly in W and 6% more strongly in Fe than a cell over twice as wide. In 5 DFT repeats, a line at least half as long again changed the binding by 0.015 eV (3%) on average. In 11 random cases, a search twice as wide and from another seed changed none by over 0.03 eV (3%). On nine bindings in Al, Cu, Mo and W, eight of them in smaller cells, r²SCAN in VASP differed by 0.012 eV (2%) on average, and by at most 0.035 eV (9%). On 27 in Al, Nb and Ta it differed by 0.029 eV (4%) on average, and most for Fe, whose moments differed too: by 0.12 eV (14%) in Ta, and by 0.23 eV in Nb, where our DFT code found no binding. In 58 tests of r²SCAN, PBEsol and RPBE on small cells, these settings gave forces within 0.5% of those at 600 eV with the default cores.", "binding_energy_eV": {"PBEsol": 0.87, "r²SCAN": 0.93, "RPBE": 0.86}, "agreement": "All find attraction. They span 0.07 eV, or 8% of their mean size.", "by_place": {"about": "PBEsol's binding at each unlike place that it relaxed, on the relaxations' mesh, plus the finer meshes' change of the best place's binding. So the other rows can be 0.1 eV off.", "columns": ["x from the core's middle (Å)", "y", "the clean site's volume (% over the crystal's)", "nearest atoms", "binding (eV)"], "rows": [[0.0, 1.6, 3.3, "12 Mo at 2.69–3.23 Å", 0.87], [0.0, -3.0, 1.6, "12 Mo at 2.69–3.13 Å", 0.54], [0.0, 10.4, -0.2, "14 Mo at 2.73–3.21 Å", 0.14], [-12.9, -11.8, 0.1, "14 Mo at 2.76–3.11 Å", 0.06, "between the dislocations"]]}, "structures_in_PBEsol": {"about": "Of the main states. Atoms are given in Å from the guest, with z along the line, and at the core y normal to {110}. The crystal's nearest neighbours are 2.71 Å apart. A Löwdin charge depends on its basis, and suits only a comparison of the two places.", "clean_core": {"atoms_unlike_the_crystal's_by_common_neighbour_analysis_in_2.71_ang_of_line": {"other": 3}}, "at_the_core": {"ang_from_the_core's_middle": 1.6, "clean_site's_Voronoi_volume_percent_over_the_crystal's": 3.3, "nearest_atoms": "12 Mo at 2.69–3.23 Å", "ang_off_its_site": 0.03, "host_atoms_that_moved_over_0.3_bonds": 0, "Lowdin_charge_e": 0.55, "moment_added_to_the_cell_muB": 0.0, "atoms": ["Ag 0.00 0.00 0.00", "Mo 2.66 -0.06 0.36", "Mo -2.66 -0.06 -0.38", "Mo 1.32 -2.27 0.89", "Mo -1.32 -2.27 -0.90", "Mo -0.08 -0.02 2.78", "Mo 0.09 -0.02 -2.79", "Mo -1.34 2.19 1.11", "Mo 1.35 2.19 -1.12", "Mo 1.25 2.15 1.60", "Mo -1.25 2.15 -1.61", "Mo -1.31 -2.31 1.83", "Mo 1.31 -2.31 -1.84", "Mo -2.65 -0.06 2.33", "Mo 2.65 -0.07 -2.35", "Mo 2.58 -0.06 3.09", "Mo -2.57 -0.06 -3.10"]}, "in_the_perfect_crystal": {"nearest_atoms": "14 Mo at 2.76–3.10 Å", "ang_off_its_site": 0.0, "host_atoms_that_moved_over_0.3_bonds": 0, "Lowdin_charge_e": 0.55, "moment_added_to_the_cell_muB": 0.0, "atoms": ["Ag 0.00 0.00 0.00", "Mo 0.01 0.00 -2.76", "Mo -0.01 0.00 2.76", "Mo -1.31 -2.26 0.92", "Mo 1.31 2.26 -0.92", "Mo -2.61 0.00 -0.92", "Mo 2.61 0.00 0.92", "Mo 1.31 -2.27 -0.92", "Mo -1.31 2.27 0.92", "Mo 1.26 -2.18 1.79", "Mo -1.26 2.18 -1.79", "Mo -1.26 -2.19 -1.79", "Mo 1.26 2.19 1.79", "Mo -2.53 0.00 1.79", "Mo 2.53 0.00 -1.79"]}}, "run_times": ["PBEsol relaxation of the host alone in the dipole's cell, with a search for lower electronic states, in our DFT code (693 atoms): 229 s on one H100.", "a search of a defect's sites and shapes, with the learned potential PET-MAD, 2 runs (216 to 693 atoms): 79 to 108 s each on 16 vCPUs (AMD EPYC).", "PBEsol relaxation of the defect in the dipole's cell, with a search for lower electronic states, in our DFT code, 4 runs (693 atoms): 216 to 235 s each on one H200.", "PBEsol single point of the host alone in the dipole's cell, on a finer mesh, in our DFT code (693 atoms): 78 s on one H200.", "PBEsol single point of the defect in the dipole's cell, on a finer mesh, in our DFT code (693 atoms): 81 s on one H200.", "r²SCAN single point of the defect in the dipole's cell, with a search for lower electronic states, in our DFT code (693 atoms): 331 s on one H200.", "r²SCAN single point of the host alone in the dipole's cell, with a search for lower electronic states, in our DFT code (693 atoms): 332 s on one H200.", "RPBE single point of the defect in the dipole's cell, with a search for lower electronic states, in our DFT code (693 atoms): 183 s on one H200.", "RPBE single point of the host alone in the dipole's cell, with a search for lower electronic states, in our DFT code (693 atoms): 180 s on one H200.", "PBEsol relaxation of the host alone in the perfect supercell, with a search for lower electronic states, in our DFT code (216 atoms): 694 s on 16 vCPUs (AMD EPYC).", "PBEsol relaxation of the defect in the perfect supercell, with a search for lower electronic states, in our DFT code (216 atoms): 746 s on 16 vCPUs (AMD EPYC).", "PBEsol single point of the host alone in the perfect supercell, on a finer mesh, in our DFT code (216 atoms): 24 s on one H100.", "PBEsol single point of the defect in the perfect supercell, on a finer mesh, in our DFT code (216 atoms): 27 s on one H200.", "r²SCAN single point of the defect in the perfect supercell, with a search for lower electronic states, in our DFT code (216 atoms): 1,266 s on 16 vCPUs (AMD EPYC).", "r²SCAN single point of the host alone in the perfect supercell, with a search for lower electronic states, in our DFT code (216 atoms): 1,395 s on 16 vCPUs (AMD EPYC).", "RPBE single point of the defect in the perfect supercell, with a search for lower electronic states, in our DFT code (216 atoms): 950 s on 16 vCPUs (AMD EPYC).", "RPBE single point of the host alone in the perfect supercell, with a search for lower electronic states, in our DFT code (216 atoms): 748 s on 16 vCPUs (AMD EPYC)."]}